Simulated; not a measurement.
{"series": "Ru clusters on TiN(111), with a full layer of O in the places of the next N, and H on one O in three", "what_changes": "the number of atoms", "about": "These values are gathered from the members' own records, and the series may have further members that aren't given here. A pair of members is compared in the methods that have both. The methods disagree on it if two put it in opposite orders, each by more than any stated margin, and it's otherwise too close to tell if one is within that margin. Signs are counted likewise. A percentage is null where the mean size is within the margin. Agreement between methods doesn't show that they're right.", "quantities": [{"quantity": "heaped less flat, for the whole cluster (positive if flat is lower), in eV", "methods_and_checks": ["Slab DFT in our DFT code, on the lowest flat and heaped clusters that a search with learned potentials and DFT found. Each semilocal method relaxed those, and any hybrid's or VASP's values are single points. A positive binding is a gain. One that breaks or much stretches a bond of the slab counts as reacted, and is used only where no other was found, or where most clusters react. A cluster is heaped if an atom sits on top of others, or stands over 1.2 Å above one and clearly further from the slab, so an upright one counts. Any other is called flat, and can be tilted, puckered or even three-dimensional. Either may be a saddle. This method missed our own marks against measurements. In r²SCAN+rVV10, dimers' binding on metals had a median error of 47% (0.09 eV; always guessing the measured median gives 34%), too strong in 6 of 14, with the right sign in 10 of 11 changes over 0.1 eV. Lone atoms' binding, nearly all on metals, had a median error of 26% (0.53 eV; always guessing the measured median gives 15%), too strong in 21 of 26, with the right sign in 48 of 62 changes over 0.1 eV. Whether the flat cluster of six is the lower gave the observed wetting in 50 of 59 pairs, and wrongly said 'wets' in 9 and 'does not wet' in 0, while guessing that metals alone are wetted gets 50. No nitride, silica or passivated face was among these. The search can miss a form's lowest cluster, and the slab, its mesh or a sheet's cell can be too small. A search of twice the effort from another seed, on 25 random pairs whose surface mostly stays intact, ended over 0.1 eV lower for 8 of 129 structures and as much higher for 1 (by at most 1.2 eV, or 11% of that one's binding against free atoms). It found 6 forms that the first hadn't, and missed 3. With a denser mesh (and a metal one layer thicker) or a wider sheet, the binding per atom of 12 clusters of four against free atoms moved by at most 0.09 eV (2%). Heaped less flat moved by at most 0.11 eV (10% of its mean size), but for one case whose new search missed the lowest heap, by 2.0 eV."], "members": [{"member": "2 atoms", "note": "A reacted structure lies 2.1 eV lower in r²SCAN+rVV10. Its own record lists doubts.", "r²SCAN+rVV10": 0.29, "RPBE": 0.04, "PBEsol": -0.12}, {"member": "3 atoms", "note": "A reacted structure lies 1.8 eV lower in r²SCAN+rVV10. Its own record lists doubts.", "r²SCAN+rVV10": -0.73, "RPBE": -1.38, "PBEsol": -0.5}, {"member": "4 atoms", "note": "A reacted structure lies 1.1 eV lower in r²SCAN+rVV10. Its own record lists doubts.", "r²SCAN+rVV10": -1.5, "RPBE": -2.54}], "agreement": {"margin": 0.05, "all methods": {"on_each_member's_sign": {"agree": 2, "disagree": 1}, "on_each_pair's_order": {"agree": 3, "disagree": 0}}, "RPBE against r²SCAN+rVV10": {"on_each_member's_sign": {"agree": 2, "disagree": 0, "too_close_to_tell": 1}, "on_each_pair's_order": {"agree": 3, "disagree": 0}, "mean_difference": -0.647, "mean_absolute_difference_as_percent_of_the_mean_size": 77.0, "mean_absolute_difference_in_changes_between_members_as_percent_of_their_mean_size": 44.1}, "PBEsol against r²SCAN+rVV10": {"on_each_member's_sign": {"agree": 1, "disagree": 1}, "on_each_pair's_order": {"agree": 1, "disagree": 0}, "mean_difference": -0.09, "mean_absolute_difference_as_percent_of_the_mean_size": 62.7, "mean_absolute_difference_in_changes_between_members_as_percent_of_their_mean_size": 62.7}}}, {"quantity": "binding of the last atom, against a lone adatom, in eV", "methods_and_checks": ["Slab DFT in our DFT code, on the lowest flat and heaped clusters that a search with learned potentials and DFT found. Each semilocal method relaxed those, and any hybrid's or VASP's values are single points. A positive binding is a gain. One that breaks or much stretches a bond of the slab counts as reacted, and is used only where no other was found, or where most clusters react. A cluster is heaped if an atom sits on top of others, or stands over 1.2 Å above one and clearly further from the slab, so an upright one counts. Any other is called flat, and can be tilted, puckered or even three-dimensional. Either may be a saddle. This method missed our own marks against measurements. In r²SCAN+rVV10, dimers' binding on metals had a median error of 47% (0.09 eV; always guessing the measured median gives 34%), too strong in 6 of 14, with the right sign in 10 of 11 changes over 0.1 eV. Lone atoms' binding, nearly all on metals, had a median error of 26% (0.53 eV; always guessing the measured median gives 15%), too strong in 21 of 26, with the right sign in 48 of 62 changes over 0.1 eV. Whether the flat cluster of six is the lower gave the observed wetting in 50 of 59 pairs, and wrongly said 'wets' in 9 and 'does not wet' in 0, while guessing that metals alone are wetted gets 50. No nitride, silica or passivated face was among these. The search can miss a form's lowest cluster, and the slab, its mesh or a sheet's cell can be too small. A search of twice the effort from another seed, on 25 random pairs whose surface mostly stays intact, ended over 0.1 eV lower for 8 of 129 structures and as much higher for 1 (by at most 1.2 eV, or 11% of that one's binding against free atoms). It found 6 forms that the first hadn't, and missed 3. With a denser mesh (and a metal one layer thicker) or a wider sheet, the binding per atom of 12 clusters of four against free atoms moved by at most 0.09 eV (2%). Heaped less flat moved by at most 0.11 eV (10% of its mean size), but for one case whose new search missed the lowest heap, by 2.0 eV."], "members": [{"member": "2 atoms", "note": "A reacted structure lies 2.1 eV lower in r²SCAN+rVV10. Its own record lists doubts.", "r²SCAN+rVV10": 1.56, "RPBE": 2.05, "PBEsol": 0.97}, {"member": "3 atoms", "note": "A reacted structure lies 1.8 eV lower in r²SCAN+rVV10. Its own record lists doubts.", "r²SCAN+rVV10": 2.59, "RPBE": 2.97, "PBEsol": 2.02}, {"member": "4 atoms", "note": "A reacted structure lies 1.1 eV lower in r²SCAN+rVV10. Its own record lists doubts.", "r²SCAN+rVV10": 2.15, "RPBE": 3.04, "PBEsol": 2.82}, {"member": "5 atoms", "note": "A reacted structure lies 1.8 eV lower in r²SCAN+rVV10. Its own record lists doubts.", "r²SCAN+rVV10": 2.88, "RPBE": 3.42, "PBEsol": 3.22}, {"member": "6 atoms", "note": "A reacted structure lies 2.4 eV lower in r²SCAN+rVV10. Its own record lists doubts.", "r²SCAN+rVV10": 3.36, "RPBE": 3.53, "PBEsol": 3.18}], "agreement": {"margin": 0.05, "all methods": {"on_each_member's_sign": {"agree": 5, "disagree": 0}, "on_each_pair's_order": {"agree": 8, "disagree": 1, "too_close_to_tell": 1}}, "RPBE against r²SCAN+rVV10": {"on_each_member's_sign": {"agree": 5, "disagree": 0}, "on_each_pair's_order": {"agree": 9, "disagree": 1}, "mean_difference": 0.494, "mean_absolute_difference_as_percent_of_the_mean_size": 19.7, "mean_absolute_difference_in_changes_between_members_as_percent_of_their_mean_size": 37.0}, "PBEsol against r²SCAN+rVV10": {"on_each_member's_sign": {"agree": 5, "disagree": 0}, "on_each_pair's_order": {"agree": 8, "disagree": 1, "too_close_to_tell": 1}, "mean_difference": -0.066, "mean_absolute_difference_as_percent_of_the_mean_size": 18.7, "mean_absolute_difference_in_changes_between_members_as_percent_of_their_mean_size": 79.2}}}, {"quantity": "energy per atom over the bulk metal, in eV", "methods_and_checks": ["Slab DFT in our DFT code, on the lowest flat and heaped clusters that a search with learned potentials and DFT found. Each semilocal method relaxed those, and any hybrid's or VASP's values are single points. A positive binding is a gain. One that breaks or much stretches a bond of the slab counts as reacted, and is used only where no other was found, or where most clusters react. A cluster is heaped if an atom sits on top of others, or stands over 1.2 Å above one and clearly further from the slab, so an upright one counts. Any other is called flat, and can be tilted, puckered or even three-dimensional. Either may be a saddle. This method missed our own marks against measurements. In r²SCAN+rVV10, dimers' binding on metals had a median error of 47% (0.09 eV; always guessing the measured median gives 34%), too strong in 6 of 14, with the right sign in 10 of 11 changes over 0.1 eV. Lone atoms' binding, nearly all on metals, had a median error of 26% (0.53 eV; always guessing the measured median gives 15%), too strong in 21 of 26, with the right sign in 48 of 62 changes over 0.1 eV. Whether the flat cluster of six is the lower gave the observed wetting in 50 of 59 pairs, and wrongly said 'wets' in 9 and 'does not wet' in 0, while guessing that metals alone are wetted gets 50. No nitride, silica or passivated face was among these. The search can miss a form's lowest cluster, and the slab, its mesh or a sheet's cell can be too small. A search of twice the effort from another seed, on 25 random pairs whose surface mostly stays intact, ended over 0.1 eV lower for 8 of 129 structures and as much higher for 1 (by at most 1.2 eV, or 11% of that one's binding against free atoms). It found 6 forms that the first hadn't, and missed 3. With a denser mesh (and a metal one layer thicker) or a wider sheet, the binding per atom of 12 clusters of four against free atoms moved by at most 0.09 eV (2%). Heaped less flat moved by at most 0.11 eV (10% of its mean size), but for one case whose new search missed the lowest heap, by 2.0 eV."], "members": [{"member": "2 atoms", "note": "A reacted structure lies 2.1 eV lower in r²SCAN+rVV10. Its own record lists doubts.", "r²SCAN+rVV10": 4.18, "RPBE": 3.93, "PBEsol": 4.5}, {"member": "3 atoms", "note": "A reacted structure lies 1.8 eV lower in r²SCAN+rVV10. Its own record lists doubts.", "r²SCAN+rVV10": 3.58, "RPBE": 3.28, "PBEsol": 3.99}, {"member": "4 atoms", "note": "A reacted structure lies 1.1 eV lower in r²SCAN+rVV10. Its own record lists doubts.", "r²SCAN+rVV10": 3.38, "RPBE": 2.93, "PBEsol": 3.54}, {"member": "5 atoms", "note": "A reacted structure lies 1.8 eV lower in r²SCAN+rVV10. Its own record lists doubts.", "r²SCAN+rVV10": 3.12, "RPBE": 2.65, "PBEsol": 3.18}, {"member": "6 atoms", "note": "A reacted structure lies 2.4 eV lower in r²SCAN+rVV10. Its own record lists doubts.", "r²SCAN+rVV10": 2.87, "RPBE": 2.45, "PBEsol": 2.95}], "agreement": {"margin": 0.04, "all methods": {"on_each_member's_sign": {"agree": 5, "disagree": 0}, "on_each_pair's_order": {"agree": 10, "disagree": 0}}, "RPBE against r²SCAN+rVV10": {"on_each_member's_sign": {"agree": 5, "disagree": 0}, "on_each_pair's_order": {"agree": 10, "disagree": 0}, "mean_difference": -0.378, "mean_absolute_difference_as_percent_of_the_mean_size": 11.0, "mean_absolute_difference_in_changes_between_members_as_percent_of_their_mean_size": 19.2}, "PBEsol against r²SCAN+rVV10": {"on_each_member's_sign": {"agree": 5, "disagree": 0}, "on_each_pair's_order": {"agree": 10, "disagree": 0}, "mean_difference": 0.206, "mean_absolute_difference_as_percent_of_the_mean_size": 6.0, "mean_absolute_difference_in_changes_between_members_as_percent_of_their_mean_size": 30.5}}}]}